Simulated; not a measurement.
{"formula": "Ag2HgF8", "space_group": "P4/mcc", "property": "effective masses", "method": {"name": "r²SCAN without spin–orbit coupling or phonons, as the bare bands' conductivity masses, averaged over each edge's carriers at 300 K", "program": "The DFT code and BoltzTraP2 26.3.1", "known_error": "We have no test on the edges of a gap that may lie between d levels, whose masses depend strongly on the functional."}, "notes": ["A carrier's mass is the harmonic mean over directions.", "The distance to the next band is the least at one k-point, among the states within 0.1 eV of the edge.", "Spin–orbit coupling on its heavy atoms can change the masses markedly.", "Spin–orbit coupling splits a degenerate valence top, and can make the holes' density-of-states mass lighter.", "The remaining notes are on the crystal's structure and ground state.", "In our tests on oxides and fluorides of Cu or Ag that is beyond divalent, the gap in r²SCAN was typically 45 to 65% narrower than HSE06's, which may itself be too wide.", "With spin–orbit coupling a gap in r²SCAN is usually too narrow, so it needn't be nearer the real one than the gap without."], "caution": "Some of these results are doubtful; see the notes after them.", "structure": {"cell": {"a": 5.588, "c": 10.576}, "sites": [["Ag", "4e", 0, 0.5, 0], ["Hg", "2a", 0, 0, 0.25], ["F", "16n", 0.1647, 0.3112, 0.1255]], "relaxed_in": "r²SCAN", "starting_structure": "a guess, made by putting other elements into another crystal's structure, and relaxing or resizing it with learned potentials"}, "values": {"electron_mass_mₑ": 2.2, "electron_masses_by_direction_mₑ": {"in the ab plane": 3.9, "along c": 1.2}, "electron_density_of_states_mass_mₑ": 2.4, "effective_density_of_conduction_states_at_300_K_per_cm3": 9.6e+19, "conduction_bottom_at": "M", "distance_to_the_next_conduction_band_eV": 0.33, "hole_mass_mₑ": 3.0, "hole_masses_by_direction_mₑ": {"in the ab plane": 3.3, "along c": 2.5}, "hole_density_of_states_mass_mₑ": 4.5, "effective_density_of_valence_states_at_300_K_per_cm3": 2.4e+20, "valence_top_at": "M", "distance_to_the_next_valence_band_eV": 0.0}, "ground_state": {"method": "r²SCAN", "program": "dft", "energy_above_hull_meV_per_atom": 0, "magnetic_order": "none"}, "notes_on_the_results": {"notes": ["Two bands meet at the valence top, to within 5 meV.", "The gap of these bands, 1.54 eV, is well under HSE06's with spin–orbit coupling, 2.84, so their edges may be other states than the real ones, or have other shapes."]}, "run_times": {"this_property": ["r²SCAN single point with band energies, 5 runs (22 atoms, 36 k-points): from 10 s (bands at 30 k-points) to 49 s (bands at 320 k-points) on 16 vCPUs (Intel Xeon), summing to 2.3 min.", "r²SCAN single point with band energies (22 atoms, 36 k-points, bands at 13 k-points): 31 s on 4 vCPUs (Intel Xeon).", "BoltzTraP2, band interpolation and Boltzmann transport (22 atoms, 14 bands, 305 irreducible k-points): 12 s on 4 vCPUs (AMD EPYC).", "Together these used 39 vCPU-minutes."]}}